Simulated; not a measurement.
{"formula": "Sc5GaSb2", "space_group": "I4/mcm", "property": "magnetic ordering temperature, exchange couplings and magnons", "method": {"name": "r²SCAN linear response, with a classical Monte Carlo", "program": "The DFT code and UppASD 6.0.2"}, "notes": ["The spins are turned slightly, with all the electrons free to relax, and the energy is mapped on E = −Σ J e·e over pairs of unit vectors, so a positive J favours parallel spins.", "The Curie–Weiss temperature is much rougher than an ordering temperature, and can have the wrong sign where couplings compete.", "A coupling's neighbours are the number of such pairs that an atom of its first site has, on average.", "An element's sites are numbered as they come in the structure.", "The values leave out spin–orbit coupling.", "The remaining notes are on the crystal's structure and ground state.", "r²SCAN can give a metal moments that are too large, or that the real one lacks, and can choose the wrong order."], "caution": "Some of these results are doubtful; see the notes after them.", "structure": {"cell": {"a": 11.131, "c": 5.687}, "sites": [["Sc", "4b", 0, 0.5, 0.25], ["Sc", "16k", 0.0767, 0.2118, 0], ["Ga", "4a", 0, 0, 0.25], ["Sb", "8h", 0.1615, 0.6615, 0]], "relaxed_in": "r²SCAN", "starting_structure": "a guess, made by putting other elements into another crystal's structure, and relaxing or resizing it with learned potentials"}, "values": {"curie_temperature_K": 417, "mean_field_temperature_K": 636, "curie_weiss_temperature_K": 616, "model_keeps_the_order": true, "magnon_bandwidth_meV": 909, "spin_wave_stiffness_meV_Å2": 643, "exchange_stiffness_pJ_per_m": 5.9, "mean_spins_with_what_they_induce_μB": {"Sc1": 0.88, "Sc2": 0.78}, "chief_couplings": [{"pair": "Sc1–Sc1", "distance_Å": 2.84, "neighbours": 2, "J_meV": 82.8}, {"pair": "Sc1–Sc1", "distance_Å": 5.69, "neighbours": 2, "J_meV": -15.3}, {"pair": "Sc2–Sc2", "distance_Å": 3.32, "neighbours": 1, "J_meV": 41.2}, {"pair": "Sc2–Sc2", "distance_Å": 3.32, "neighbours": 2, "J_meV": 17.4}, {"pair": "Sc2–Sc2", "distance_Å": 3.55, "neighbours": 4, "J_meV": 9.5}, {"pair": "Sc2–Sc2", "distance_Å": 4.87, "neighbours": 2, "J_meV": 5.2}, {"pair": "Sc1–Sc2", "distance_Å": 3.61, "neighbours": 8, "J_meV": 4.7}, {"pair": "Sc1–Sc2", "distance_Å": 5.4, "neighbours": 8, "J_meV": 2.9}]}, "ground_state": {"method": "r²SCAN", "program": "dft", "energy_above_hull_meV_per_atom": 0, "magnetic_order": "ferromagnetic"}, "notes_on_the_results": {"notes": ["In this calculation it is a metal. The moment on Sb (0.17 μB) counts as induced, and not as a spin. Induced moments are by Hirshfeld's partitioning.", "All of one atom's couplings add up to: Sc1 +194, Sc2 +148 meV. The model fades them out between 12 and 24 Å, and each sum is of the faded ones, though the chief couplings are given whole.", "In the model this order is stable against every small turn, so no spiral, canting or other order lies lower.", "Moments this small change their size as they turn, which the model leaves out, so the temperatures may be wrong by a factor of two or more.", "The magnons are from linear spin-wave theory without anisotropy. Their stiffness is the geometric mean of three principal values that run from 530 to 930 meV Å². The higher magnons would be broadened by the electrons' spin flips. The model holds these small moments at a fixed size, so its magnons may be far off.", "The response is on a k-mesh of 360 points, with a smearing of 0.1 eV.", "A metal's distant couplings converge slowly. In our test on 142 metals of up to 16 atoms, by the force theorem, a k-mesh 1.5 times as fine, with the couplings faded out by 36 Å, changed the mean-field temperature by a median 1%. It changed those stiffnesses and magnon speeds that we would give as values by a median 3%, and one in ten by over 14%, and it reversed the order's stability against small turns in 9 of the metals."]}, "run_times": {"this_property": ["r²SCAN single point (16 atoms, 45 k-points, spin-polarised, light settings): 20 s on 4 vCPUs (Intel Xeon).", "r²SCAN single point with exchange couplings (16 atoms, 360 k-points, spin-polarised): 22 min on 16 vCPUs (Intel Xeon).", "UppASD, classical Heisenberg Monte Carlo temperature scan with the model's ground state and spin waves (10 spins and 8,252 couplings per cell, supercells of some thousands of spins): 6.1 min on 4 vCPUs (Intel Xeon).", "Together these used 6.3 vCPU-hours."]}}